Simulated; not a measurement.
{"formula": "RbHg2F8", "space_group": "P-1", "property": "plasma frequency and Fermi velocity", "method": {"name": "r²SCAN", "program": "The DFT code and BoltzTraP2 26.3.1", "known_error": "In our tests on 28 metals, its plasma frequencies missed the measured ones by 13% in the median and were mostly too high, most of all in the magnets Fe and FeSn, at 1.7 and 2.6 times the measured."}, "notes": ["BoltzTraP2 interpolated the bands from 842 irreducible k-points. The sums over the Fermi surface are at 300 K, without spin–orbit coupling. The plasma frequency is Drude's, unscreened. All electrons are taken to have one mean free path λ, which isn't calculated. Correlations that make electrons heavier are left out.", "These are the figures of the magnetic order that is given, and can change much with that order.", "The remaining notes are on the crystal's structure and ground state.", "Without a U, r²SCAN can turn an insulating oxide or halide with moments into a metal.", "r²SCAN can give a metal moments that are too large, or that the real one lacks, and can choose the wrong order."], "caution": "Some of these results are doubtful; see the notes after them.", "values": {"plasma_frequency_eV": 1.26, "rms_fermi_velocity_1e5_m_per_s": 1.64, "resistivity_times_mean_free_path_1e-16_ohm_m2": 52.4, "lowest_plasma_frequency_eV": 0.07, "highest_plasma_frequency_eV": 2.18, "resistivity_times_mean_free_path_along_best_axis_1e-16_ohm_m2": 17.6, "resistivity_times_mean_free_path_along_worst_axis_1e-16_ohm_m2": null}, "structure": {"cell": {"a": 4.486, "b": 6.557, "c": 6.754, "alpha": 61.72, "beta": 86.75, "gamma": 85.52}, "sites": [["Rb", "1a", 0, 0, 0], ["Hg", "2i", 0.425, 0.3363, 0.3121], ["F", "2i", 0.0647, 0.2694, 0.508], ["F", "2i", 0.2215, 0.5997, 0.8959], ["F", "2i", 0.4028, 0.0417, 0.2959], ["F", "2i", 0.4435, 0.6528, 0.2804]], "relaxed_in": "r²SCAN", "starting_structure": "a guess, made by putting other elements into another crystal's structure, and relaxing or resizing it with learned potentials"}, "ground_state": {"method": "r²SCAN", "program": "dft", "energy_above_hull_meV_per_atom": 0, "magnetic_order": "antiferromagnetic", "kind_of_order_is_decided_in_this_method": false}, "notes_on_the_results": {"notes": ["The plasma frequency is 2.18 eV along b, 0.16 at 14° from the normal to the bc plane and 0.07 at 15° from the normal to the ab plane, with a root mean square of 1.26. On their own k-mesh, these sums have 0.36 states per eV and atom at the Fermi level.", "The resistivity times λ is 17.6 × 10⁻¹⁶ Ω m² along b, 2400 at 13° from the normal to the bc plane and 13000 at 15° from the normal to the ab plane, with a harmonic mean of 52.4. A product of over 999 isn't given as a value, since it is only rough, and the k-mesh's noise can make it far too low.", "A plasma frequency under 0.2 eV may be mostly the k-mesh's noise.", "Its free electrons move almost only along one direction. Such a metal often opens a gap by a Peierls distortion, which needs a larger cell or less symmetry than the relaxation allows.", "The remaining notes are on the crystal's structure and ground state.", "The crystal's relaxation began in space group P1 with 11 atoms in the primitive cell, and ended within 0.03 Å of the higher symmetry of space group P-1.", "Learned potentials relaxed some other structures of this formula and put them higher, and DFT didn't calculate them, so one may still be lower.", "The magnetic order is undecided, since the lowest states are too close to rank with confidence.", "The ground state's Fermi level lies about 0.3 eV above a gap of about 1.2 eV, with 2 electrons between them for every 22 atoms."]}, "run_times": {"this_property": ["r²SCAN single point with band energies, 6 runs (22 atoms, 280 k-points, spin-polarised): from 64 s (bands at 320 k-points) to 2.4 min (bands at 421 k-points) on 16 vCPUs, summing to 8.9 min.", "BoltzTraP2, band interpolation and Boltzmann transport, 3 runs (22 atoms, 8 bands): from 4 s (109 irreducible k-points) to 5 s (842 irreducible k-points) on 4 vCPUs (AMD EPYC), summing to 13 s.", "Together these used 2.4 vCPU-hours."]}}